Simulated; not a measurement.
{"property": "nucleation of a metal on a surface: a small cluster, flat against heaped", "metal": "Al", "atoms": 4, "substrate": "bare TiN(100)", "series": ["Al clusters on bare TiN(100), by the number of atoms", "Clusters of 4 atoms on bare TiN(100), by the metal", "Clusters of 4 Al atoms, by the substrate"], "slab": "The slab was cut from the bulk crystal, with 4 atomic layers. The lowest 2 are held at the bulk's places. Its cell has 104 atoms. ", "method": "Plane-wave PAW DFT, with a dipole correction, a 3×3 k-mesh and 0.15 eV of Gaussian smearing, from which the energies are extrapolated to none. r²SCAN+rVV10 (cutoff 510 eV) chose the structures. RPBE (510 eV) and PBEsol (510 eV) relaxed those again wherever they give a value, with no wider search. All are on r²SCAN+rVV10's lattice. In the DFT code each final energy had a search for lower electronic states with collinear spins, which doesn't try every magnetic order. There is no spin–orbit, zero-point or thermal term, and no vibrations were calculated. The free atom is in each method's lowest state, which needn't be the real atom's.", "search": "The learned potentials PET-MAD-S v1.6.0 and PET-OMat-S v1.0.0 (with D3) and a third one relaxed 450 random, grown and altered starts, and any that split or came within 4.3 Å of its periodic image was dropped. r²SCAN+rVV10 at 450 eV on a 2×2 k-mesh shifted off Γ began to relax 17 of their low structures, and went on with 4, of which 2 had the full settings. A potential also chose some of the relaxations' steps, but every structure here ends on DFT's own forces (at most 0.06 eV/Å, or 0.08 in the other relaxed methods).", "definitions": "A cluster is heaped if an atom sits on top of others, or stands over 1.2 Å above one and clearly further from the slab, so an upright one counts. Any other is called flat, and can be tilted, puckered or even three-dimensional. Either may be a saddle. One under which a bond of the slab has parted counts apart, as reacted. Reactions, alloying and defects weren't searched for. But for their difference, the energies are of the lower of flat and heaped, and a positive binding is a gain.", "known_errors": "This method missed our own marks against measurements. In r²SCAN+rVV10, dimers' binding on metals had a median error of 47% (0.09 eV; always guessing the measured median gives 34%), too strong in 6 of 14, with the right sign in 10 of 11 changes over 0.1 eV. Lone atoms' binding, nearly all on metals, had a median error of 26% (0.53 eV; always guessing the measured median gives 15%), too strong in 21 of 26, with the right sign in 48 of 62 changes over 0.1 eV. Whether the flat cluster of six is the lower gave the observed wetting in 50 of 59 pairs, and wrongly said 'wets' in 9 and 'does not wet' in 0, while guessing that metals alone are wetted gets 50. No nitride, silica or passivated face was among these. A search of twice the effort from another seed, on 25 random pairs of this sort, ended over 0.1 eV lower for 8 of 129 structures and as much higher for 1 (by at most 1.2 eV, or 11% of that one's binding against free atoms). It found 6 forms that the first hadn't, and missed 3. With a denser mesh (and a metal one layer thicker) or a wider sheet, the binding per atom of 12 clusters of four against free atoms moved by at most 0.09 eV (2%). Heaped less flat moved by at most 0.11 eV (10% of its mean size), but for one case whose new search missed the lowest heap, by 2.0 eV.", "energies_eV": {"heaped less flat, for the whole cluster (positive if flat is lower)": {"r²SCAN+rVV10": 1.58, "RPBE": 1.16, "PBEsol": 1.54}, "binding per atom, against lone adatoms": {"r²SCAN+rVV10": 0.6, "RPBE": 0.6, "PBEsol": 0.66}, "binding of the last atom, against a lone adatom": {"r²SCAN+rVV10": 1.04, "RPBE": 1.06, "PBEsol": 1.15}, "energy per atom over the bulk metal": {"r²SCAN+rVV10": 0.29, "RPBE": 0.46, "PBEsol": 0.35}, "binding per atom, against free atoms": {"r²SCAN+rVV10": 3.45, "RPBE": 2.7, "PBEsol": 3.46}, "binding against two clusters, of 2 and 2 atoms": {"r²SCAN+rVV10": 0.79, "RPBE": 0.83, "PBEsol": 0.95}}, "agreement_on_the_sign": {"heaped less flat, for the whole cluster (positive if flat is lower)": "all 3 methods agree", "binding per atom, against lone adatoms": "all 3 methods agree"}, "structures_in_r²SCAN+rVV10": {"surface_cell_ang": [[10.77, 0.0], [0.0, 10.77]], "flat": {"shape": "planar", "raised_atoms": 0, "distances_between_neighbours_ang": [2.85, 2.85, 2.85, 2.85], "each_atom's_nearest_in_the_slab_ang": ["N 1.96", "N 1.96", "N 1.96", "N 1.96"], "heights_over_the_clean_slab's_highest_atom_but_H_ang": [1.89, 1.89, 1.89, 1.89], "largest_move_of_a_slab_atom_but_H_ang": 0.12, "bader_charge_e": 1.42, "atoms'_Hirshfeld_moments_muB": [0.0, 0.0, 0.0, 0.0], "moment_of_the_cell_muB": 0.0, "work_function_eV": 4.06, "binding_within_the_cluster_lifted_off_and_frozen_eV": 6.0, "binding_of_that_frozen_cluster_to_the_slab_eV": 7.78, "distance_to_its_periodic_image_ang": 6.9, "atoms_from_its_middle_ang": ["Al 1.98 0.40 0.00", "Al 0.40 -1.98 0.00", "Al -1.98 -0.40 0.00", "Al -0.40 1.98 0.00"], "nearest_slab_atoms_ang": ["N 2.06 0.42 -1.95", "N -0.42 2.06 -1.95", "N 0.42 -2.06 -1.95", "N -2.06 -0.42 -1.95", "Ti 0.00 0.00 -2.03", "Ti 2.57 -1.71 -1.98", "Ti -2.57 1.71 -1.98", "Ti -1.71 -2.57 -1.98", "Ti 1.71 2.57 -1.98", "Ti -0.84 4.18 -1.97", "Ti 0.84 -4.18 -1.97", "Ti 4.18 0.84 -1.97", "Ti -4.18 -0.84 -1.97"]}, "heaped": {"shape": "planar", "raised_atoms": 1, "distances_between_neighbours_ang": [2.57, 2.63, 2.79, 3.02], "each_atom's_nearest_in_the_slab_ang": ["N 1.93", "N 1.94", "N 1.91", "N 4.29"], "heights_over_the_clean_slab's_highest_atom_but_H_ang": [1.88, 1.86, 1.87, 3.98], "largest_move_of_a_slab_atom_but_H_ang": 0.13, "bader_charge_e": 1.24, "atoms'_Hirshfeld_moments_muB": [0.0, 0.0, 0.0, 0.0], "moment_of_the_cell_muB": 0.0, "work_function_eV": 4.03, "binding_within_the_cluster_lifted_off_and_frozen_eV": 5.59, "binding_of_that_frozen_cluster_to_the_slab_eV": 6.61, "distance_to_its_periodic_image_ang": 6.8, "atoms_from_its_middle_ang": ["Al 0.24 0.38 -0.52", "Al 1.79 2.70 -0.54", "Al -1.45 -2.13 -0.53", "Al -0.58 -0.96 1.59"], "nearest_slab_atoms_ang": ["N -1.47 -2.18 -2.44", "N 0.17 0.28 -2.45", "N 1.81 2.74 -2.47", "Ti -1.97 -0.06 -2.47", "Ti 0.67 -1.84 -2.47", "Ti 2.33 0.64 -2.49", "Ti -0.33 2.43 -2.49", "Ti 3.94 3.19 -2.48", "Ti 1.42 4.88 -2.48", "Ti -3.62 -2.63 -2.50", "Ti -1.08 -4.34 -2.50"]}}, "lone_adatom": {"binding_against_the_free_atom_eV": {"r²SCAN+rVV10": 2.85, "RPBE": 2.09, "PBEsol": 2.81}, "in_r²SCAN+rVV10": {"each_atom's_nearest_in_the_slab_ang": ["N 1.91"], "heights_over_the_clean_slab's_highest_atom_but_H_ang": [1.85], "largest_move_of_a_slab_atom_but_H_ang": 0.09, "bader_charge_e": 0.39, "atoms'_Hirshfeld_moments_muB": [0.0], "moment_of_the_cell_muB": 0.0, "work_function_eV": 3.47}}, "free_atom's_unpaired_electrons": {"r²SCAN+rVV10": 1.0, "RPBE": 1.0, "PBEsol": 1.0}, "bulk_metal_cohesive_energy_eV": {"r²SCAN+rVV10": 3.74, "RPBE": 3.16, "PBEsol": 3.81}, "clean_slab_in_r²SCAN+rVV10": {"work_function_eV": 2.77}, "other_runs": "Those of the lone adatom, the clean slab and the other references are in this pair's record of two atoms, and each smaller cluster's in its own.", "run_times": ["relaxations with a learned potential, and not DFT, 4 runs (108 atoms): 1 to 18 s each on one shared H100.", "search for a cluster's structures on the learned potential PET-MAD-S v1.6.0 (108 atoms): 333 s on 8 vCPUs (AMD EPYC).", "search for a cluster's structures on the learned potential PET-OMat-S v1.0.0 (108 atoms): 291 s on 8 vCPUs (AMD EPYC).", "r²SCAN+rVV10 points of a first look at a cluster, in the DFT code, 5 runs (108 atoms): 67 to 142 s each on 8 vCPUs (AMD EPYC, Intel Xeon).", "r²SCAN+rVV10 points of a first look at a cluster (first steps chosen on PET-OMat-S v1.0.0, corrected to them), in the DFT code, 8 runs (108 atoms): 83 to 310 s each on 8 vCPUs (AMD EPYC, Intel Xeon).", "r²SCAN+rVV10 points of a first look at a cluster (first steps chosen on PET-MAD-S v1.6.0, corrected to them), in the DFT code, 4 runs (108 atoms): 86 to 138 s each on 8 vCPUs (AMD EPYC, Intel Xeon).", "r²SCAN+rVV10 points that relax a cluster (first steps chosen on PET-OMat-S v1.0.0, corrected to them), in the DFT code, 2 runs (108 atoms): 169 to 639 s each on 8 vCPUs (AMD EPYC, Intel Xeon).", "r²SCAN+rVV10 points that relax a cluster, with the search for lower states (first steps chosen on PET-MAD-S v1.6.0, corrected to them), in the DFT code, 2 runs (108 atoms): 1,021 to 1,155 s each on 32 vCPUs (Intel Xeon).", "RPBE points that relax a cluster, with the search for lower states (first steps chosen on PET-MAD-S v1.6.0, corrected to them), in the DFT code, 2 runs (108 atoms): 244 to 303 s each on 32 vCPUs (AMD EPYC, Intel Xeon).", "PBEsol points that relax a cluster, with the search for lower states (first steps chosen on PET-MAD-S v1.6.0, corrected to them), in the DFT code, 2 runs (108 atoms): 164 to 191 s each on 32 vCPUs (AMD EPYC).", "r²SCAN+rVV10 single points of a cluster lifted off its slab, with the search for lower states, in the DFT code, 2 runs (4 atoms): 110 to 156 s each on 8 vCPUs (AMD EPYC, Intel Xeon)."]}